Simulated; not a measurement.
{"subject": "Diffusion of F as an interstitial along the Σ5 (310)[001] symmetric tilt boundary of Al3Sc (L12)", "series": ["Interstitials diffusing along the Σ5 (310)[001] symmetric tilt boundary of Al3Sc (L12), in which the moving element changes", "Diffusion of F as an interstitial along grain boundaries of Al3Sc (L12), in which the boundary changes"], "method": "Plane-wave PAW r²SCAN, at a cutoff of 570 eV, with no spin–orbit coupling, zero-point energy, tunnelling or entropy. The periodic cell has 176 sites and one defect, 8.2 Å from its images. Its size is fixed, as are the atoms at its second boundary, 14.6 Å away. The perfect crystal's cell has 108 sites, and meshes that are about as dense. A learned potential proposed the defect's forms and the hops between them, some of several atoms at once, within about 4.5 Å of the boundary. An optimiser of ours then relaxed on r²SCAN's forces the forms that might be lowest, and the forms and saddles of the lowest routes, aiming at 0.03 eV/Å, on 4 k-points and with a Gaussian smearing of 0.25 eV. Those runs had no spin. Hops in which atoms pass from site to site in a ring round the cell, or that take an antisite about half its width from the rest of the defect, were left out. Each relaxed hop was traced from end to end, in steps that move no atom by more than about 1 Å, so a short one may have no points but its ends and its top. No frequencies were calculated. Each energy is a single point on 19 k-points, with a search for lower electronic states, extrapolated from a smearing of 0.15 eV. There the program solves a few k-points and interpolates to the rest, and the search's trials take a coarser mesh. The other methods are such single points on r²SCAN's deciding structures, on 19 k-points, scaled to their own volume of Al3Sc: PBEsol (510 eV, lengths × 0.9961) and RPBE (510 eV, lengths × 1.0128). Lengths, charges and moments are r²SCAN's. A route is a chain of hops that carries F on without end, at least partly along the named direction, and its migration barrier is its highest point over that defect's lowest form. Each migration barrier counts from the lowest state in its own cell, so where the boundary binds the mover it can have a higher one than the crystal and still carry more.", "known_errors": "In random cases without a gap, a second search, twice as hard and on another potential, changed the easiest direction's value by 0.03 eV on average (2% of the mean value), and by over 0.1 eV in 4 of 32, and the other direction's by 0.02 eV on average (1% of the mean value), and by over 0.1 eV in 3 of 32. In tests, mostly of metals' grain boundaries, a new search in a cell of about twice the area changed the easiest direction's value by 0.15 eV on average (8% of the mean value), and by over 0.1 eV in 7 of 12, and the other direction's by 0.13 eV on average (6% of the mean value), and by over 0.1 eV in 3 of 11. One ordered boundary or interface at 0 K isn't a real one, which is more disordered and has many routes.", "lab_check": "Too few measurements could be compared to pass or fail our migration barriers in conducting compounds. The mean error of r²SCAN was 1.56 eV for 3 loosely measured activation energies of guests in films of TiN (205% of their size, with all of ours too high). Such measurements disagree widely, and a film may have open gaps between its grains.", "clean_boundary": {"method": "r²SCAN", "crystal": "L12", "sigma": 5, "disorientation_deg": 36.87, "energy_J_m2": 0.948, "excess_volume_A": 0.36, "work_of_separation_J_m2": 2.34, "roomiest_hole_radius_A": 2.33, "roomiest_hole_radius_in_the_bulk_A": 2.04, "repeat_in_coincidence_cells": 1, "found_by": "A search of 14,203 trials on interatomic potentials, ranked by the learned PET-MAD, varied the grains' slide, the boundary's number of atoms and its repeat, at the crystal's composition. r²SCAN relaxed the lowest candidates, and this is the lowest of those that ended soundly, or the simplest that ties with it."}, "doubts": ["Some of these results are doubtful; see the notes after them."], "in_the_perfect_crystal": [{"defect": "F as an interstitial", "searched": {"PET-MAD": {"starts": 25, "forms": 2, "paths": 23}, "r²SCAN": {"forms": 2, "paths": 3}}, "forms": [{"form": "A", "F": {"neighbours_A": {"Al": [1.94, 1.94, 1.94], "Sc": [2.19]}, "next_atom_beyond_those_A": 3.14, "Voronoi_volume_A3": 11.8, "Bader_charge_e": -1.12}, "over_the_lowest_form_eV": {"r²SCAN": 0.0}}, {"form": "B", "F": {"neighbours_A": {"Al": [1.82, 1.83]}, "next_atom_beyond_those_A": 2.37, "Voronoi_volume_A3": 11.6, "Bader_charge_e": -1.1}, "over_the_lowest_form_eV": {"r²SCAN": 0.11}}], "main_hops": [{"hop": 1, "between_forms": ["B", "A"], "atoms_that_move_A": [["F", 1.01]], "F_at_the_top": {"neighbours_A": {"Al": [1.83, 1.83]}, "next_atom_beyond_those_A": 2.23, "Voronoi_volume_A3": 11.8, "Bader_charge_e": -1.1}, "top_over_its_two_ends_eV": {"r²SCAN": [0.04, 0.15]}, "top_over_the_lowest_form_eV": {"r²SCAN": 0.15}}, {"hop": 2, "between_forms": ["B", "B"], "atoms_that_move_A": [["F", 1.6]], "F_at_the_top": {"neighbours_A": {"Al": [1.78]}, "next_atom_beyond_those_A": 2.24, "Voronoi_volume_A3": 11.3, "Bader_charge_e": -1.09}, "top_over_its_two_ends_eV": {"r²SCAN": [0.48, 0.48]}, "top_over_the_lowest_form_eV": {"r²SCAN": 0.59}}], "lowest_route_in_any_direction": {"hops_in_a_repeat": 5, "repeat_A": 4.09, "highest_hop": 2, "migration_barrier_eV": {"r²SCAN": 0.59, "PBEsol": 0.5, "RPBE": 0.5}}}], "at_the_boundary": [{"defect": "F as an interstitial", "searched": {"PET-MAD": {"starts": 134, "forms": 51, "paths": 584}, "r²SCAN": {"forms": 11, "paths": 10, "further_tops_looked_at": 36}}, "forms": [{"form": "A", "F": {"height_A": 1.09, "neighbours_A": {"Al": [1.88], "Sc": [2.13, 2.41, 2.41]}, "next_atom_beyond_those_A": 3.13, "Voronoi_volume_A3": 14.7}, "over_the_lowest_form_eV": {"r²SCAN": 0.0}}, {"form": "B", "F": {"height_A": 2.11, "neighbours_A": {"Al": [1.85], "Sc": [2.11, 2.35, 2.36]}, "next_atom_beyond_those_A": 2.85, "Voronoi_volume_A3": 12.6}, "over_the_lowest_form_eV": {"r²SCAN": 0.42}}, {"form": "C", "F": {"height_A": 0.69, "neighbours_A": {"Al": [1.92, 2.16], "Sc": [2.22, 2.44]}, "next_atom_beyond_those_A": 2.97, "Voronoi_volume_A3": 13.3}, "over_the_lowest_form_eV": {"r²SCAN": 0.51}}, {"form": "D", "F": {"height_A": 0.43, "neighbours_A": {"Al": [1.9, 1.97]}, "next_atom_beyond_those_A": 2.32, "Voronoi_volume_A3": 12.4}, "over_the_lowest_form_eV": {"r²SCAN": 0.75}}, {"form": "E", "F": {"height_A": 2.13, "neighbours_A": {"Al": [1.9, 2.01], "Sc": [2.35, 2.35]}, "next_atom_beyond_those_A": 2.91, "Voronoi_volume_A3": 13.2}, "atoms_between_sites": ["Al", "F"], "over_the_lowest_form_eV": {"r²SCAN": 1.0}}, {"form": "F", "F": {"height_A": 0.48, "neighbours_A": {"Al": [1.84, 2.13], "Sc": [2.17, 2.22]}, "next_atom_beyond_those_A": 2.7, "Voronoi_volume_A3": 12.6}, "over_the_lowest_form_eV": {"r²SCAN": 1.02}}], "main_hops": [{"hop": 1, "between_forms": ["A", "A"], "atoms_that_move_A": [["F", 4.09], ["Al", 1.14], ["Al", 1.12]], "F_at_the_top": {"height_A": 0.19, "neighbours_A": {"Al": [1.84], "Sc": [2.14]}, "next_atom_beyond_those_A": 2.41, "Voronoi_volume_A3": 12.8}, "top_over_its_two_ends_eV": {"r²SCAN": [0.83, 0.83]}, "top_over_the_lowest_form_eV": {"r²SCAN": 0.83}}, {"hop": 2, "between_forms": ["F", "B"], "atoms_that_move_A": [["F", 2.11]], "F_at_the_top": {"height_A": 0.48, "neighbours_A": {"Al": [1.84, 2.13], "Sc": [2.17, 2.22]}, "next_atom_beyond_those_A": 2.7, "Voronoi_volume_A3": 12.6}, "top": "Its higher end, as no barrier was found between the two.", "top_over_its_two_ends_eV": {"r²SCAN": [0.0, 0.61]}, "top_over_the_lowest_form_eV": {"r²SCAN": 1.02}}, {"hop": 3, "between_forms": ["A", "E"], "atoms_that_move_A": [["F", 2.56]], "F_at_the_top": {"height_A": 1.76, "neighbours_A": {"Al": [1.84, 2.37], "Sc": [2.29, 2.29]}, "next_atom_beyond_those_A": 3.05, "Voronoi_volume_A3": 13.9}, "top_over_its_two_ends_eV": {"r²SCAN": [1.04, 0.03]}, "top_over_the_lowest_form_eV": {"r²SCAN": 1.04}}, {"hop": 4, "between_forms": ["F", "C"], "atoms_that_move_A": [["F", 2.94]], "F_at_the_top": {"height_A": 0.35, "neighbours_A": {"Al": [1.85, 1.91], "Sc": [2.15]}, "next_atom_beyond_those_A": 2.72, "Voronoi_volume_A3": 13.1}, "top_over_its_two_ends_eV": {"r²SCAN": [0.15, 0.67]}, "top_over_the_lowest_form_eV": {"r²SCAN": 1.18}}, {"hop": 5, "between_forms": ["E", "D"], "atoms_that_move_A": [["F", 2.91], ["Al", 0.84]], "F_at_the_top": {"height_A": 2.1, "neighbours_A": {"Al": [1.85, 1.86]}, "next_atom_beyond_those_A": 2.26, "Voronoi_volume_A3": 11.9}, "top_over_its_two_ends_eV": {"r²SCAN": [0.45, 0.71]}, "top_over_the_lowest_form_eV": {"r²SCAN": 1.45}}], "lowest_route_along_[001]": {"hops_in_a_repeat": 1, "repeat_A": {"[001]": 4.09, "[1-30]": 0.0}, "highest_hop": 1, "migration_barrier_eV": {"r²SCAN": 0.83, "PBEsol": 0.69, "RPBE": 0.72}}, "lowest_route_along_[1-30]": {"hops_in_a_repeat": 7, "repeat_A": {"[001]": 0.0, "[1-30]": 12.92}, "highest_hop": 5, "migration_barrier_eV": {"r²SCAN": 1.45, "PBEsol": 1.23, "RPBE": 1.25}}}], "result": {"in the perfect crystal": {"migration_barrier_eV": {"r²SCAN": 0.59, "PBEsol": 0.5, "RPBE": 0.5}}, "along [001]": {"migration_barrier_eV": {"r²SCAN": 0.83, "PBEsol": 0.69, "RPBE": 0.72}}, "along [1-30]": {"migration_barrier_eV": {"r²SCAN": 1.45, "PBEsol": 1.23, "RPBE": 1.25}}, "segregation_energy_eV_negative_if_bound": {"r²SCAN": -1.45, "PBEsol": -1.28, "RPBE": -1.29}, "easiest_top_over_the_lowest_state_in_the_perfect_crystal_eV": {"r²SCAN": -0.62, "PBEsol": -0.59, "RPBE": -0.57}, "easiest_direction_less_the_perfect_crystal_eV": {"r²SCAN": 0.24, "PBEsol": 0.18, "RPBE": 0.22}, "agreement": "The methods agree on the sign. In r²SCAN, PBEsol and RPBE the migration barrier is higher along the boundary. They span 0.06 eV, or 25% of the largest.", "with_the_segregation_energy_counted": {"about": "That difference plus the segregation energy is the change in the activation energy of the flux that this defect carries, while it's dilute and in equilibrium with the perfect crystal. A strongly bound one soon fills its sites, and then gains less. Another defect may carry more.", "easiest_direction_less_the_perfect_crystal_eV": {"r²SCAN": -1.21, "PBEsol": -1.09, "RPBE": -1.07}, "agreement": "The methods agree on the sign. In r²SCAN, PBEsol and RPBE that flux has a lower activation energy along the boundary. They span 0.14 eV, or 12% of the largest."}, "log10_rates": {"about": "The common logarithm of (kT/h) exp(−E/kT), per second, with that migration barrier as E. The prefactor is assumed, and entropies and correlation are left out, so it may be off by a few powers of ten. It's for a defect that is already there.", "at_100_C": {"easiest direction": {"r²SCAN": 1.7, "PBEsol": 3.6, "RPBE": 3.2, "spread": 1.9}, "perfect crystal": {"r²SCAN": 4.9, "PBEsol": 6.1, "RPBE": 6.1, "spread": 1.2}}, "at_400_C": {"easiest direction": {"r²SCAN": 6.9, "PBEsol": 8.0, "RPBE": 7.8, "spread": 1.1}, "perfect crystal": {"r²SCAN": 8.7, "PBEsol": 9.4, "RPBE": 9.4, "spread": 0.7}}}}, "structures": {"of": "F as an interstitial, at the boundary, relaxed in r²SCAN", "cell_A": [[8.1732, 0.0, 0.0], [4.0866, 12.923, 0.0], [0.0, 0.0, 29.1493]], "boundary_at_z_A": 14.57, "symbols": "Al Al Al Al Al Sc Al Al Sc Al Sc Al Al Al Al Al Al Sc Al Al Sc Al Sc Al Al Al Sc Al Al Al Al Sc Al Al Sc Al Al Al Al Sc Al Al Al Sc Al Al Sc Al Al Al Sc Al Al Al Al Sc Al Al Sc Al Sc Al Al Al Al Al Al Sc Al Al Sc Al Al Al Al Sc Al Al Sc Al Al Al Sc Al Al Al Al Sc Al Al Sc Al Al Al Sc Al Al Al Al Sc Al Al Sc Al Al Al Al Sc Al Al Sc Al Al Al Al Sc Al Al Al Sc Al Al Sc Al Al Al Sc Al Al Al Al Sc Al Al Sc Al Sc Al Al Al Al Al Al Sc Al Al Sc Al Al Al Al Sc Al Al Sc Al Al Al Sc Al Al Al Al Sc Al Al Sc Al Al Al Sc Al Al Al Al Sc F", "lowest_form_A": [[3.06, 8.68, 0.65], [3.06, 2.18, 0.86], [1.02, 6.67, 1.2], [1.02, 0.28, 1.24], [3.06, 4.71, 1.86], [3.06, 11.27, 1.95], [3.06, 8.88, 27.26], [3.06, 2.26, 27.37], [1.02, 10.69, 28.38], [3.06, 12.73, 28.6], [1.02, 3.98, 28.72], [3.06, 6.12, 28.77], [7.15, 8.68, 0.65], [7.15, 2.18, 0.86], [5.11, 6.67, 1.2], [5.11, 0.28, 1.24], [7.15, 4.71, 1.86], [7.15, 11.27, 1.95], [7.15, 8.88, 27.26], [7.15, 2.26, 27.37], [5.11, 10.69, 28.38], [7.15, 12.73, 28.6], [5.11, 3.98, 28.72], [7.15, 6.12, 28.77], [1.02, 9.31, 2.43], [1.02, 2.92, 2.5], [3.06, 7.35, 3.21], [3.06, 0.92, 3.25], [1.02, 11.9, 3.85], [1.02, 5.43, 3.85], [3.06, 9.94, 4.48], [3.06, 3.51, 4.53], [1.02, 8.01, 5.14], [1.02, 1.56, 5.14], [3.06, 12.54, 5.78], [3.06, 6.08, 5.81], [1.02, 10.59, 6.42], [1.02, 4.14, 6.46], [3.06, 2.2, 7.09], [3.06, 8.64, 7.1], [1.02, 0.26, 7.71], [1.02, 6.71, 7.74], [3.06, 11.23, 8.35], [3.06, 4.78, 8.41], [1.02, 9.28, 9.03], [1.01, 2.83, 9.04], [3.06, 0.88, 9.65], [3.06, 7.34, 9.73], [1.02, 11.88, 10.27], [1.01, 5.44, 10.37], [3.06, 9.94, 10.89], [3.06, 3.43, 10.97], [1.01, 1.49, 11.6], [1.01, 8.05, 11.76], [3.06, 12.46, 12.29], [3.06, 6.03, 12.33], [1.06, 3.99, 12.69], [1.03, 10.65, 12.77], [3.06, 2.12, 13.63], [1.03, 0.17, 14.01], [3.06, 8.95, 14.14], [1.04, 6.87, 14.19], [0.45, 4.4, 15.14], [1.05, 10.75, 15.43], [3.06, 6.21, 15.78], [3.06, 12.7, 15.82], [1.08, 8.25, 16.45], [1.04, 1.73, 16.47], [3.07, 3.74, 17.27], [3.06, 10.06, 17.1], [1.0, 5.59, 17.8], [1.03, 12.04, 17.82], [3.07, 1.03, 18.43], [3.06, 7.52, 18.44], [1.06, 2.98, 19.08], [1.02, 9.43, 19.12], [3.06, 4.97, 19.78], [3.06, 11.38, 19.74], [1.02, 0.39, 20.37], [1.02, 6.86, 20.41], [3.06, 2.34, 21.02], [3.06, 8.78, 21.06], [1.02, 4.28, 21.7], [1.02, 10.73, 21.69], [3.07, 12.66, 22.32], [3.06, 6.22, 22.34], [1.02, 1.69, 22.95], [1.02, 8.15, 23.01], [3.07, 3.64, 23.63], [3.07, 10.09, 23.65], [1.02, 12.04, 24.26], [1.02, 5.57, 24.33], [3.07, 1.03, 24.88], [3.07, 7.46, 24.95], [1.02, 2.97, 25.49], [1.02, 9.49, 25.6], [3.06, 11.4, 26.23], [3.06, 4.86, 26.34], [1.02, 0.45, 26.9], [1.02, 6.9, 26.95], [5.11, 9.31, 2.43], [5.11, 2.92, 2.5], [7.15, 7.35, 3.22], [7.15, 0.92, 3.25], [5.11, 11.9, 3.84], [5.11, 5.43, 3.85], [7.15, 9.94, 4.48], [7.15, 3.51, 4.53], [5.11, 8.01, 5.14], [5.11, 1.56, 5.14], [7.15, 12.54, 5.78], [7.15, 6.08, 5.81], [5.11, 10.59, 6.42], [5.11, 4.14, 6.46], [7.15, 2.2, 7.09], [7.15, 8.64, 7.1], [5.11, 0.26, 7.71], [5.11, 6.71, 7.74], [7.15, 11.23, 8.35], [7.15, 4.78, 8.41], [5.11, 9.28, 9.03], [5.11, 2.83, 9.04], [7.15, 0.88, 9.65], [7.15, 7.34, 9.76], [5.1, 11.88, 10.27], [5.12, 5.44, 10.37], [7.15, 9.94, 10.89], [7.15, 3.43, 11.0], [5.11, 1.49, 11.6], [5.12, 8.05, 11.76], [7.15, 12.44, 12.28], [7.15, 5.95, 12.47], [5.06, 3.99, 12.69], [5.1, 10.65, 12.77], [7.15, 2.19, 13.71], [5.1, 0.17, 14.01], [7.15, 9.02, 14.15], [5.09, 6.87, 14.19], [5.67, 4.4, 15.14], [5.08, 10.75, 15.43], [7.15, 6.55, 15.83], [7.15, 12.55, 15.83], [5.05, 8.25, 16.45], [5.09, 1.73, 16.47], [7.15, 3.58, 17.24], [7.15, 10.01, 17.08], [5.12, 5.59, 17.8], [5.1, 12.04, 17.82], [7.15, 1.03, 18.41], [7.15, 7.52, 18.48], [5.08, 2.98, 19.08], [5.11, 9.43, 19.12], [7.15, 4.93, 19.76], [7.15, 11.38, 19.72], [5.11, 0.39, 20.37], [5.11, 6.86, 20.41], [7.15, 2.34, 21.02], [7.15, 8.8, 21.06], [5.11, 4.28, 21.7], [5.11, 10.73, 21.69], [7.15, 12.66, 22.31], [7.15, 6.22, 22.34], [5.11, 1.69, 22.95], [5.11, 8.15, 23.01], [7.15, 3.64, 23.63], [7.15, 10.09, 23.65], [5.11, 12.04, 24.26], [5.11, 5.57, 24.33], [7.15, 1.03, 24.88], [7.15, 7.46, 24.95], [5.11, 2.97, 25.49], [5.11, 9.49, 25.6], [7.15, 11.41, 26.23], [7.15, 4.86, 26.35], [5.11, 0.45, 26.9], [5.11, 6.9, 26.95], [3.06, 2.76, 15.66]], "top_of_the_easiest_route_A": [[3.06, 8.68, 0.65], [3.06, 2.18, 0.86], [1.02, 6.67, 1.2], [1.02, 0.28, 1.24], [3.06, 4.71, 1.86], [3.06, 11.27, 1.95], [3.06, 8.88, 27.26], [3.06, 2.26, 27.37], [1.02, 10.69, 28.38], [3.06, 12.73, 28.6], [1.02, 3.98, 28.72], [3.06, 6.12, 28.77], [7.15, 8.68, 0.65], [7.15, 2.18, 0.86], [5.11, 6.67, 1.2], [5.11, 0.28, 1.24], [7.15, 4.71, 1.86], [7.15, 11.27, 1.95], [7.15, 8.88, 27.26], [7.15, 2.26, 27.37], [5.11, 10.69, 28.38], [7.15, 12.73, 28.6], [5.11, 3.98, 28.72], [7.15, 6.12, 28.77], [1.02, 9.31, 2.43], [1.02, 2.92, 2.5], [3.06, 7.36, 3.21], [3.06, 0.92, 3.25], [1.02, 11.9, 3.85], [1.02, 5.43, 3.84], [3.06, 9.95, 4.48], [3.06, 3.52, 4.53], [1.02, 8.01, 5.14], [1.02, 1.56, 5.14], [3.06, 12.54, 5.78], [3.06, 6.08, 5.8], [1.02, 10.59, 6.43], [1.02, 4.15, 6.46], [3.07, 2.2, 7.1], [3.06, 8.65, 7.1], [1.02, 0.26, 7.72], [1.02, 6.71, 7.74], [3.06, 11.24, 8.35], [3.06, 4.78, 8.4], [1.02, 9.28, 9.03], [1.02, 2.83, 9.04], [3.06, 0.88, 9.66], [3.06, 7.35, 9.74], [1.02, 11.88, 10.28], [1.02, 5.45, 10.36], [3.06, 9.94, 10.89], [3.04, 3.43, 10.98], [1.02, 1.5, 11.62], [1.02, 8.04, 11.76], [3.08, 12.44, 12.3], [3.09, 6.01, 12.39], [1.02, 4.03, 12.7], [1.02, 10.64, 12.76], [3.02, 2.18, 13.73], [1.02, 0.17, 14.01], [3.03, 8.99, 14.16], [1.02, 6.8, 14.2], [1.02, 4.26, 15.24], [1.02, 10.74, 15.46], [3.07, 6.32, 15.79], [3.05, 12.66, 15.82], [1.02, 8.24, 16.44], [1.02, 1.68, 16.51], [3.05, 3.66, 17.09], [3.07, 10.03, 17.09], [1.02, 5.6, 17.82], [1.02, 12.01, 17.85], [3.06, 1.03, 18.44], [3.07, 7.51, 18.45], [1.02, 2.99, 19.08], [1.02, 9.41, 19.12], [3.06, 4.92, 19.74], [3.06, 11.37, 19.74], [1.02, 0.38, 20.38], [1.02, 6.85, 20.41], [3.06, 2.33, 21.03], [3.07, 8.78, 21.06], [1.02, 4.28, 21.7], [1.02, 10.73, 21.69], [3.06, 12.66, 22.32], [3.06, 6.21, 22.33], [1.02, 1.68, 22.96], [1.02, 8.14, 23.01], [3.06, 3.63, 23.63], [3.07, 10.08, 23.65], [1.02, 12.03, 24.26], [1.02, 5.57, 24.33], [3.07, 1.03, 24.88], [3.07, 7.46, 24.95], [1.02, 2.97, 25.49], [1.02, 9.49, 25.6], [3.06, 11.4, 26.23], [3.06, 4.86, 26.35], [1.02, 0.45, 26.9], [1.02, 6.9, 26.95], [5.11, 9.31, 2.43], [5.11, 2.92, 2.5], [7.15, 7.36, 3.21], [7.15, 0.92, 3.25], [5.11, 11.9, 3.85], [5.11, 5.43, 3.84], [7.15, 9.95, 4.48], [7.15, 3.52, 4.53], [5.11, 8.01, 5.14], [5.11, 1.56, 5.14], [7.15, 12.54, 5.78], [7.15, 6.08, 5.8], [5.11, 10.59, 6.42], [5.11, 4.14, 6.46], [7.15, 2.2, 7.1], [7.15, 8.65, 7.1], [5.11, 0.26, 7.72], [5.11, 6.72, 7.72], [7.15, 11.24, 8.35], [7.15, 4.78, 8.4], [5.11, 9.28, 9.02], [5.11, 2.84, 9.06], [7.15, 0.88, 9.66], [7.16, 7.34, 9.74], [5.11, 11.88, 10.28], [5.11, 5.49, 10.32], [7.15, 9.94, 10.89], [7.18, 3.43, 10.98], [5.11, 1.5, 11.64], [5.11, 8.06, 11.72], [7.14, 12.44, 12.3], [7.13, 6.01, 12.39], [5.11, 4.06, 12.53], [5.11, 10.64, 12.78], [7.19, 2.18, 13.73], [5.11, 0.08, 13.99], [7.18, 8.99, 14.16], [5.11, 7.01, 14.16], [5.11, 4.59, 15.2], [5.11, 10.76, 15.44], [7.15, 6.32, 15.79], [7.16, 12.66, 15.82], [5.11, 8.24, 16.47], [5.11, 1.65, 16.57], [7.17, 3.66, 17.09], [7.14, 10.03, 17.09], [5.11, 5.57, 17.81], [5.11, 12.02, 17.84], [7.16, 1.03, 18.44], [7.15, 7.51, 18.45], [5.11, 2.99, 19.1], [5.11, 9.42, 19.13], [7.15, 4.92, 19.74], [7.15, 11.37, 19.74], [5.11, 0.39, 20.38], [5.11, 6.85, 20.41], [7.15, 2.33, 21.03], [7.15, 8.78, 21.06], [5.11, 4.28, 21.7], [5.11, 10.72, 21.7], [7.15, 12.66, 22.32], [7.15, 6.21, 22.33], [5.11, 1.68, 22.96], [5.11, 8.14, 23.01], [7.15, 3.63, 23.63], [7.15, 10.08, 23.65], [5.11, 12.03, 24.26], [5.11, 5.57, 24.33], [7.15, 1.03, 24.88], [7.15, 7.46, 24.95], [5.11, 2.97, 25.5], [5.11, 9.49, 25.6], [7.15, 11.4, 26.23], [7.15, 4.86, 26.35], [5.11, 0.45, 26.9], [5.11, 6.9, 26.95], [5.1, 2.81, 14.76]]}, "notes_on_the_results": {"doubts": ["For F as an interstitial, at the boundary: its highest hop along [001] moves 3 atoms at once, by 6.3 Å in all, in a cell only 8.2 Å wide, so its barrier may depend on that width."]}, "run_times": ["search for forms and paths on the learned potential PET-MAD (177 atoms): 8,218 s on 16 vCPUs (AMD EPYC).", "r²SCAN relaxations of forms, paths and saddles in the DFT code, 54 runs (109 to 177 atoms): 113 to 2,046 s each on 8 vCPUs (AMD EPYC, AMD EPYC 9755, Intel Xeon, Intel Xeon 6975P-C).", "search for forms and paths on the learned potential PET-MAD, 16 runs (109 to 177 atoms): 3 to 1,931 s each on 8 vCPUs (AMD EPYC, Intel Xeon).", "r²SCAN single point, with a search for lower electronic states, in the DFT code, 11 runs (176 to 177 atoms): 53 to 63 s each on one H100.", "PBEsol stresses of the perfect crystal, for its lattice, in the DFT code (4 atoms): 5 s on 16 vCPUs (AMD EPYC).", "PBEsol single point, with a search for lower electronic states, in the DFT code, 3 runs (177 atoms): 28 to 31 s each on one H100.", "RPBE stresses of the perfect crystal, for its lattice, in the DFT code (4 atoms): 5 s on 16 vCPUs (AMD EPYC).", "RPBE single point, with a search for lower electronic states, in the DFT code, 3 runs (177 atoms): 28 to 34 s each on one H100.", "PBEsol single point, with a search for lower electronic states, in the DFT code (176 atoms): 408 s on 16 vCPUs (AMD EPYC).", "RPBE single point, with a search for lower electronic states, in the DFT code, in which at least one calculation stopped for want of memory: 127 s on 16 vCPUs (Intel Xeon).", "RPBE single point, with a search for lower electronic states, in the DFT code (176 atoms): 225 s on 32 vCPUs (AMD EPYC).", "r²SCAN single point, with a search for lower electronic states, in the DFT code, 5 runs (108 to 109 atoms): 357 to 1,003 s each on 8 vCPUs (AMD EPYC, AMD EPYC 9755, Intel Xeon).", "PBEsol single point, with a search for lower electronic states, in the DFT code, 3 runs (108 to 109 atoms): 107 to 244 s each on 8 vCPUs (AMD EPYC, Intel Xeon).", "RPBE single point, with a search for lower electronic states, in the DFT code, 3 runs (108 to 109 atoms): 138 to 372 s each on 8 vCPUs (AMD EPYC, Intel Xeon)."]}